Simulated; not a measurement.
{"material": "P2₁2₁2 Pd₇Se₄(100) on C2/c BiO₂(100)", "family": "metals on semiconductors and insulators", "design": {"substrate": "BiO2", "film": "Pd7Se4", "fit": 1}, "method": "One abrupt interface between two stoichiometric slabs in vacuum, at 0 K, with the film strained to the substrate. Indices are on the axes of each space group's standard setting. Each crystal was relaxed beforehand in r²SCAN+rVV10 in VASP. The learned potential PET-MAD ranked its faces and endings, and with D3 chose the arrangement, and but for magnetic metals and some other magnets set the film's thinning and inner displacements and each slab's far face, which DFT holds as they are. r²SCAN+rVV10 in our DFT code (PAW, 480 eV, dipole correction) relaxed up to 6 Å on each side of the interface, and the same atoms of each slab alone, for up to three pairs of endings. The values are those of the pair with the highest work of separation less the cost of its two cuts, which is the potential's less what the bare slabs gain in DFT. That pair's bare film is then compared, by its shape, with a table, made once beforehand, of the substrates that this library's calculations relaxed for the same cut of its face. Here the most like of them lies clearly above the lowest in a cell that tiles this one, of those with no more paired anions. So the film is also started from that lowest slab, strained to fit, and relaxed and run in the same way as the search's. It ends 0.06 J/m² lower, so the work of separation, the film's bare levels and the dipole are that film's. Band edges are those of the unstrained bulk crystals in HSE06, plus any spin–orbit shift, lined up by the atoms' potentials in each slab's middle, and followed to the interface along any field there. The spin–orbit shifts of BiO₂ are HSE06's own, on that build. They're how far the whole zone's edges move, against the mean potential, when the coupling is turned on.", "check_against_measurements": {"summary": "The barriers were compared with published measurements on 249 pairs, whatever face was measured and with a pair's two barriers related by its measured gap, and were 0.45 eV off for electrons and 0.53 for holes (root mean square), with the largest misses on wide gaps. Their differences between two substrates under one metal beat predicting none, though for electrons only narrowly without the gaps of over 5 eV, but those between two metals on one substrate didn't: they were 0.44 eV off against 0.38, though 70% of those measured at 0.2 eV or more had the right sign. The works were compared with those of 62 pairs, mostly from liquid drops on ceramics or glass and then raised by 28% (the median by which the solid metals' calculated surface energies exceed their liquids' measured surface tensions), and were 0.76 J/m² too high on average, most of all on nitrides, SiC and diamond, and their differences were worse than predicting none (1.04 against 0.54 J/m²). The dipole is unchecked. Where two metals' barriers were calculated to differ by 0.65 eV or more, the measured difference was typically a third of that, so a ranking of metals is the calculation's, and may not hold in real contacts. The 25 electron barriers that were calculated at 0.6 eV or less, with 1.5 eV or more for holes, were 0.5 eV too low on average. About a fifth of the library was added after this comparison: most of its magnets, ordered alloys and semimetals, every crystal of over 24 atoms, and those with Pr, Nd or a noble gas. Eleven electron barriers with those metals, seven of them Cr's, were then 0.77 eV off, or 0.43 without Cr on BN, which was 2.2 eV too low. Three more were stopped unfinished.", "properties": {"electron barrier": {"bar": "missed, with an error in a change of substrate of 0.63 eV, against a bar of 0.40 and 1.31 for predicting no change", "least_change_taken_as_resolved": "0.65 eV"}, "hole barrier": {"bar": "missed, with an error in a change of substrate of 0.80 eV, against a bar of 0.40 and 1.71 for predicting no change", "least_change_taken_as_resolved": "0.8 eV"}}, "failed": {"a barrier's change between two metals on one substrate": "an error of 0.44 eV, against a bar of 0.40 and 0.38 for predicting no change", "work of separation": "an error in a change of 1.04 J/m², against a bar of 0.45 and 0.54 for predicting no change"}}, "known_limit": "Against measurements of liquid metals on crystals with a gap, this method's works of separation did worse than predicting no change. They are those of ideal, clean faces, and can be many times the measured ones, above all on diamond, SiC and nitrides. Our DFT code often warns that a k-mesh, which is shifted off Γ, lacks the crystal's symmetry. For 107 bulk crystals with that warning, the HSE06 gaps were within 0.1 eV of VASP's. Its effect on the slabs is untested.", "warnings": ["Nothing tests how far the two crystals would react in time, or whether this interface could be grown. Other faces, endings or oxygen contents can give very different values."], "caution": "Some of these results are doubtful; see the notes after them.", "substrate": {"formula": "BiO2", "space_group": "C2/c", "lattice_lengths_A": [12.357, 5.165, 5.562], "face": "(100)", "cells_in_the_ending": 1, "outer_planes_before_relaxing": "Bi, O₂ at 1.1 Å, O₂ at 2.1 Å, Bi₂ at 2.9 Å (the cut goes through a plane of Bi₂, and leaves it partly filled, with Bi)", "on_the_relaxed_bare_face": "each element's outermost atom lies at a depth of 0.0 Å for Bi and 0.5 Å for O", "hse06_gap_eV": 2.27, "r2scan_rvv10_gap_without_spin_orbit_coupling_eV": 1.63, "spin_orbit_coupling_included": true, "bare_ionisation_energy_eV": 6.29, "bare_electron_affinity_eV": 4.02}, "film": {"formula": "Pd7Se4", "space_group": "P2_12_12", "lattice_lengths_A": [6.988, 10.298, 5.315], "face": "(100)", "cells_in_the_ending": 1, "outer_planes_before_relaxing": "Pd, PdSe at 0.9 Å, Pd₂ at 1.4 Å, PdSe₂ at 2.2 Å", "on_the_relaxed_bare_face": "each element's outermost atom lies at a depth of 0.0 Å for Se and 0.6 Å for Pd", "note": "The lattice lengths are the unstrained crystal's, and the bare levels the strained film's.", "bare_work_function_eV": 5.18}, "fit": "1 cell of Pd₇Se₄(100) on 2 of BiO₂(100), with [001] along [001], in 57.5 Å² and 140 atoms; the film is strained by +4.7% and +0.3% in the plane and −4.5% along its normal", "values": {"electron_barrier_eV": 0.23, "hole_barrier_eV": 2.03, "work_of_separation_J_per_m2": 0.96, "shortest_distance_across_A": 2.04, "interface_dipole_eV": 0.92}, "standard_errors": {}, "definitions": {"electron_barrier_eV": "The substrate's conduction edge less the Fermi level.", "hole_barrier_eV": "The Fermi level less the substrate's valence edge.", "work_of_separation_J_per_m2": "The energy to part the interface into two relaxed slabs, with the film still strained.", "shortest_distance_across_A": "The shortest distance between an atom of the substrate and one of the film.", "interface_dipole_eV": "How far joining raises the film's levels against the substrate's, from where a common vacuum level puts them."}, "search": ["the learned potential PET-MAD, with D3's dispersion, relaxed 96 placings of 3 pairs of endings, and has a work of separation of 1.18 J/m² for this one, against its own bare slabs", "BiO₂ ends, before relaxing and in one cell of its face, in Bi, O₂ at 1.1 Å, O₂ at 2.1 Å, Bi₂ at 2.9 Å (the cut goes through a plane of Bi₂, and leaves it partly filled, with Bi)", "Pd₇Se₄ ends, before relaxing and in one cell of its face, in Pd, PdSe at 0.9 Å, Pd₂ at 1.4 Å, PdSe₂ at 2.2 Å", "Pd₇Se₄ is chiral, and the search may have laid it in either hand"], "other_endings": ["with Pd₇Se₄ ending in PdSe, Pd₂ at 0.6 Å, PdSe₂ at 1.3 Å, Pd₂ at 2.1 Å, the search's own cells rank 0.24 J/m² behind in the same DFT, and that pair was taken no further", "with Pd₇Se₄ ending in Se, Pd₂ at 0.5 Å, PdSe₂ at 1.2 Å, Pd₂ at 2.0 Å, the search's own cells rank 0.61 J/m² behind in the same DFT, and that pair was taken no further"], "bonding": "shortest distance across 2.04 Å (Pd–O, the film's atom first); contacts within 1.17 times their covalent radii and 0.7 Å of both atoms' shortest: Pd–O 8.7 per nm² at 2.04–2.39 Å, Pd–Bi 3.5 per nm² at 2.78–2.83 Å", "structure": {"cell_A": [[0.0, 5.562, 0.0], [-10.33, 0.0, 0.0], [0.0, 0.0, 50.4]], "symbols": "Bi O O O O Bi Bi O O O O Bi Bi O O O O Bi Bi O O O O Bi Bi O O O O Bi Bi O O O O Bi Bi O O O O Bi Bi O O O O Bi Bi O O O O Bi Bi O O O O Bi Bi O O O O Bi Bi O O O O Bi Bi O O O O Bi Bi O O O O Bi Bi O O O O Bi Bi O O O O Bi Se Pd Pd Pd Se Se Pd Pd Se Pd Pd Se Pd Pd Pd Se Se Pd Pd Se Pd Pd Se Pd Pd Pd Se Se Pd Pd Se Pd Pd Se Pd Pd Pd Se Se Pd Pd Se Pd Pd", "substrate_atoms": 96, "positions_from_the_learned_potential_A": [[-1.47, 1.94, 7.09], [-0.53, 3.8, 7.55], [-4.76, 1.13, 7.62], [-2.16, 0.51, 8.7], [-2.81, 3.05, 8.58], [-1.23, 4.29, 9.41], [-3.93, 1.48, 9.46], [-0.32, 2.61, 10.35], [-4.78, 5.33, 10.3], [-2.14, 4.74, 11.22], [-3.04, 1.96, 11.27], [-3.8, 3.85, 12.35], [-1.36, 1.07, 12.35], [-3.02, 0.16, 13.45], [-2.14, 2.94, 13.45], [-4.83, 2.33, 14.42], [-0.33, 5.12, 14.42], [-3.87, 0.66, 15.28], [-1.29, 3.44, 15.28], [-2.92, 4.54, 16.14], [-2.25, 1.76, 16.14], [-4.73, 1.15, 17.12], [-0.44, 3.93, 17.12], [-1.22, 0.25, 18.21], [-3.95, 3.03, 18.21], [-0.44, 2.13, 19.31], [-4.73, 4.91, 19.31], [-2.25, 4.3, 20.28], [-2.92, 1.52, 20.28], [-1.29, 2.62, 21.14], [-3.87, 5.4, 21.14], [-0.33, 0.94, 22.0], [-4.83, 3.72, 22.0], [-2.14, 3.11, 22.98], [-3.02, 0.33, 22.98], [-3.8, 2.21, 24.07], [-1.36, 4.99, 24.07], [-3.03, 4.09, 25.2], [-2.14, 1.3, 25.22], [-4.74, 0.84, 26.25], [-0.46, 3.62, 26.3], [-3.9, 4.61, 27.02], [-1.25, 1.84, 27.03], [-3.0, 2.84, 27.84], [-2.32, 0.21, 28.0], [-4.79, 5.15, 28.88], [-0.42, 1.98, 29.02], [-3.78, 1.46, 29.44], [-6.63, 1.94, 7.09], [-5.7, 3.8, 7.55], [-9.93, 1.13, 7.62], [-7.32, 0.51, 8.7], [-7.97, 3.05, 8.58], [-6.4, 4.29, 9.41], [-9.1, 1.48, 9.46], [-5.49, 2.61, 10.35], [-9.95, 5.33, 10.3], [-7.3, 4.74, 11.22], [-8.21, 1.96, 11.27], [-8.97, 3.85, 12.35], [-6.53, 1.07, 12.35], [-8.19, 0.16, 13.45], [-7.31, 2.94, 13.45], [-10.0, 2.33, 14.42], [-5.5, 5.12, 14.42], [-9.04, 0.66, 15.28], [-6.46, 3.44, 15.28], [-8.08, 4.54, 16.14], [-7.41, 1.76, 16.14], [-9.89, 1.15, 17.12], [-5.6, 3.93, 17.12], [-6.38, 0.25, 18.21], [-9.11, 3.03, 18.21], [-5.6, 2.13, 19.31], [-9.89, 4.91, 19.31], [-7.41, 4.3, 20.28], [-8.08, 1.52, 20.28], [-6.46, 2.62, 21.14], [-9.04, 5.4, 21.14], [-5.5, 0.94, 22.0], [-10.0, 3.72, 22.0], [-7.31, 3.11, 22.98], [-8.19, 0.33, 22.98], [-8.97, 2.21, 24.07], [-6.53, 4.99, 24.07], [-8.21, 4.1, 25.23], [-7.28, 1.32, 25.16], [-9.96, 0.76, 26.2], [-5.59, 3.64, 26.19], [-9.07, 4.6, 27.05], [-6.43, 1.88, 26.96], [-8.22, 2.78, 27.76], [-7.44, 0.24, 27.88], [-9.69, 5.02, 29.02], [-5.74, 2.29, 28.94], [-8.69, 1.36, 29.41], [-7.86, 0.17, 43.31], [-9.46, 3.98, 42.77], [-3.36, 2.19, 42.42], [-5.65, 0.11, 42.24], [-5.63, 3.09, 42.43], [-0.81, 2.16, 42.61], [-7.86, 2.02, 41.76], [-1.75, 4.13, 41.5], [-3.42, 0.21, 40.99], [-10.04, 0.48, 41.14], [-4.86, 3.89, 40.21], [-8.67, 3.97, 40.3], [-7.1, 0.18, 39.84], [-2.77, 2.19, 39.57], [-0.49, 4.0, 39.02], [-0.49, 1.34, 39.01], [-5.81, 2.05, 38.96], [-8.49, 2.2, 38.46], [-4.31, 0.3, 38.18], [-2.8, 3.97, 37.86], [-6.52, 4.07, 37.76], [-1.42, 0.27, 36.94], [-7.93, 0.35, 36.88], [-9.51, 4.09, 36.52], [-3.4, 2.17, 36.25], [-5.69, 0.35, 35.68], [-5.74, 2.93, 35.72], [-0.61, 2.27, 35.71], [-8.05, 2.11, 35.13], [-1.94, 4.14, 34.86], [-3.51, 0.39, 34.45], [-10.08, 0.37, 34.42], [-4.93, 3.91, 33.69], [-8.61, 4.09, 33.68], [-6.95, 0.17, 33.12], [-2.8, 2.33, 32.97], [-0.47, 4.0, 32.43], [-0.57, 1.35, 32.28], [-5.98, 2.31, 32.15], [-8.52, 2.14, 32.15], [-4.37, 0.25, 31.92], [-2.66, 4.15, 31.25], [-5.43, 3.87, 30.35], [-1.19, 0.27, 30.17]], "relaxed_positions_A": [[-1.47, 1.94, 7.09], [-0.53, 3.8, 7.55], [-4.76, 1.13, 7.62], [-2.16, 0.51, 8.7], [-2.81, 3.05, 8.58], [-1.23, 4.29, 9.41], [-3.93, 1.48, 9.46], [-0.32, 2.61, 10.35], [-4.78, 5.33, 10.3], [-2.14, 4.74, 11.22], [-3.04, 1.96, 11.27], [-3.8, 3.85, 12.35], [-1.36, 1.07, 12.35], [-3.02, 0.16, 13.45], [-2.14, 2.94, 13.45], [-4.83, 2.33, 14.42], [-0.33, 5.12, 14.42], [-3.87, 0.66, 15.28], [-1.29, 3.44, 15.28], [-2.92, 4.54, 16.14], [-2.25, 1.76, 16.14], [-4.73, 1.15, 17.12], [-0.44, 3.93, 17.12], [-1.22, 0.25, 18.21], [-3.95, 3.03, 18.21], [-0.44, 2.13, 19.31], [-4.73, 4.91, 19.31], [-2.25, 4.3, 20.28], [-2.92, 1.52, 20.28], [-1.29, 2.62, 21.14], [-3.87, 5.4, 21.14], [-0.33, 0.94, 22.0], [-4.83, 3.72, 22.0], [-2.14, 3.11, 22.98], [-3.02, 0.33, 22.98], [-3.8, 2.21, 24.07], [-1.36, 4.99, 24.07], [-3.02, 4.06, 25.13], [-2.16, 1.26, 25.24], [-4.79, 0.84, 26.14], [-0.44, 3.56, 26.28], [-3.88, 4.63, 26.99], [-1.24, 1.81, 27.05], [-3.03, 2.76, 27.81], [-2.19, 0.18, 28.1], [-4.83, 5.2, 28.88], [-0.34, 1.98, 29.0], [-3.87, 1.52, 29.46], [-6.63, 1.94, 7.09], [-5.7, 3.8, 7.55], [-9.93, 1.13, 7.62], [-7.32, 0.51, 8.7], [-7.97, 3.05, 8.58], [-6.4, 4.29, 9.41], [-9.1, 1.48, 9.46], [-5.49, 2.61, 10.35], [-9.95, 5.33, 10.3], [-7.3, 4.74, 11.22], [-8.21, 1.96, 11.27], [-8.97, 3.85, 12.35], [-6.53, 1.07, 12.35], [-8.19, 0.16, 13.45], [-7.31, 2.94, 13.45], [-10.0, 2.33, 14.42], [-5.5, 5.12, 14.42], [-9.04, 0.66, 15.28], [-6.46, 3.44, 15.28], [-8.08, 4.54, 16.14], [-7.41, 1.76, 16.14], [-9.89, 1.15, 17.12], [-5.6, 3.93, 17.12], [-6.38, 0.25, 18.21], [-9.11, 3.03, 18.21], [-5.6, 2.13, 19.31], [-9.89, 4.91, 19.31], [-7.41, 4.3, 20.28], [-8.08, 1.52, 20.28], [-6.46, 2.62, 21.14], [-9.04, 5.4, 21.14], [-5.5, 0.94, 22.0], [-10.0, 3.72, 22.0], [-7.31, 3.11, 22.98], [-8.19, 0.33, 22.98], [-8.97, 2.21, 24.07], [-6.53, 4.99, 24.07], [-8.23, 4.11, 25.19], [-7.3, 1.32, 25.13], [-10.0, 0.72, 26.15], [-5.6, 3.63, 26.09], [-9.08, 4.59, 27.03], [-6.41, 1.91, 26.9], [-8.23, 2.76, 27.69], [-7.44, 0.25, 27.8], [-9.64, 5.03, 28.99], [-5.79, 2.35, 28.89], [-8.61, 1.35, 29.38], [-7.82, 0.15, 43.3], [-9.42, 3.96, 42.75], [-3.33, 2.17, 42.41], [-5.61, 0.1, 42.22], [-5.59, 3.07, 42.41], [-0.78, 2.14, 42.6], [-7.82, 2.0, 41.74], [-1.71, 4.11, 41.49], [-3.38, 0.19, 40.98], [-10.0, 0.46, 41.13], [-4.82, 3.87, 40.2], [-8.63, 3.95, 40.28], [-7.06, 0.17, 39.82], [-2.73, 2.17, 39.56], [-0.45, 3.99, 39.0], [-0.45, 1.33, 38.99], [-5.77, 2.03, 38.95], [-8.45, 2.19, 38.45], [-4.28, 0.28, 38.17], [-2.76, 3.95, 37.84], [-6.48, 4.06, 37.75], [-1.38, 0.26, 36.93], [-7.9, 0.34, 36.86], [-9.47, 4.07, 36.51], [-3.36, 2.16, 36.23], [-5.65, 0.33, 35.67], [-5.68, 2.94, 35.69], [-0.55, 2.24, 35.7], [-8.0, 2.08, 35.12], [-1.87, 4.1, 34.85], [-3.44, 0.38, 34.44], [-10.02, 0.35, 34.4], [-4.89, 3.91, 33.64], [-8.58, 4.07, 33.66], [-6.91, 0.14, 33.08], [-2.76, 2.33, 32.96], [-0.46, 4.05, 32.4], [-0.56, 1.3, 32.23], [-5.98, 2.31, 32.12], [-8.52, 2.1, 32.11], [-4.34, 0.28, 31.91], [-2.62, 4.18, 31.21], [-5.48, 3.97, 30.36], [-1.24, 0.36, 30.06]], "largest_force_eV_per_A": 0.073}, "notes_on_the_results": {"warnings": ["BiO₂'s bare levels, and so the dipole, are those of its partly filled plane, and may be far from a real surface's. So may the line-up, where the crystals hardly bond.", "The joined cell has rearranged, moving an atom of Pd in Pd₇Se₄ by 1.2 Å, and another search could end elsewhere.", "Alone, the slab of Pd₇Se₄ has rearranged, moving an atom of Pd by 2.2 Å. Its bare levels are that slab's, and the work is measured against it.", "The joined cell is the search's own, and wasn't started again from the lower bare film, so it may not be the lowest. A lower one would have a higher work, and could have another line-up and dipole.", "The comparison with measurements had each search's own bare slabs and joined cell, so it doesn't test a work that is found this way.", "The comparison with measurements had no search of the whole zone, and took every spin–orbit shift from r²SCAN, so it doesn't test how the edges of BiO₂ are found here."]}, "run_times": ["structure search with the learned potential PET-MAD and D3 (140 atoms): 670 s on 16 vCPUs (AMD EPYC).", "r²SCAN+rVV10 potentials and edges of a bulk crystal in our DFT code (12 atoms): 20 s on 16 vCPUs (AMD EPYC).", "HSE06 band edges of a bulk crystal in our DFT code (12 atoms): 13 s on 16 vCPUs (AMD EPYC).", "r²SCAN+rVV10 relaxation of a slab in our DFT code, 7 runs (44 to 140 atoms): 43 to 1,194 s each on 16 vCPUs (AMD EPYC, Intel Xeon).", "r²SCAN+rVV10 single point of a slab in our DFT code, 7 runs (44 to 140 atoms): 60 to 515 s each on 16 vCPUs (AMD EPYC, Intel Xeon).", "r²SCAN+rVV10 relaxation of the film that starts from the table's slab in our DFT code (44 atoms): 419 s on 16 vCPUs (Intel Xeon).", "r²SCAN+rVV10 single point of the film that starts from the table's slab in our DFT code (44 atoms): 150 s on 16 vCPUs (Intel Xeon).", "HSE06 band edges of BiO₂, at listed points and over the zone, in our DFT code (12 atoms): 24 s on 16 vCPUs (AMD EPYC).", "HSE06 band edges of BiO₂ over the zone, without and with spin–orbit coupling, each started from r²SCAN, in our DFT code (12 atoms): 175 s on 16 vCPUs (Intel Xeon)."]}